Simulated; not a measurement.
{"formula": "RhIrAs6", "space_group": "C2/m", "property": "orbital make-up of the electronic states", "method": {"name": "r²SCAN, with Löwdin's projections of the states", "program": "our DFT code", "known_error": "In our tests on 61 crystals, our DFT code and VASP agreed within 0.05 eV on a centre and 1 point on a share nine times in ten, but another choice of orbitals often changes a share by 10 to 60% of itself, and typically moves a centre by 0.1 eV, or by 0.3 for an early metal's d and 0.7 for a metal's p."}, "notes": ["Our DFT code projects the states on free atoms' orbitals, made orthogonal by Löwdin's method, and our own script averages over energy, so counts and shares are approximate.", "A shell's centre is the mean energy of the middle 80% of its filled states, over all its element's atoms, and its marks are the means around their 10% and 90% points. Its count includes its share of the bonds, so a formally empty shell has one too.", "Energies are from the Fermi level, and states are counted down to −12 eV, or −17 for As 4s and As 4p. A shell may have gaps between its marks, so its centre is a mean and needn't be a level. Weight in a distant band can pull a mark far out, and the centre too.", "Densities of states are of both spins, and are converged to about 5%, except beside narrow peaks and in dips. Those at the Fermi level are averaged over about 0.1 eV, so beside a steep edge they take in its tail.", "The rest of the states lies in shells that aren't named, such as most elements' outer s, or in no orbital, as between the atoms. Most metals' empty p shells aren't projected on, so their neighbours' counts and shares take in part of that weight.", "These states are calculated without spin–orbit coupling, which would split Ir 5d."], "caution": "The crystal's structure or ground state is in some doubt; see the notes after the results.", "values": {"filled_shells": {"Rh 4d": {"electrons_per_atom": 8.2, "centre_eV": -3.86, "lower_mark_eV": -6.1, "upper_mark_eV": -2.3}, "Ir 5d": {"electrons_per_atom": 7.8, "centre_eV": -4.03, "lower_mark_eV": -6.5, "upper_mark_eV": -2.2}, "As 4s": {"electrons_per_atom": 1.7, "centre_eV": -11.96, "lower_mark_eV": -14.5, "upper_mark_eV": -6.9}, "As 4p": {"electrons_per_atom": 3.3, "centre_eV": -4.45, "lower_mark_eV": -8.9, "upper_mark_eV": -1.9}}, "states_at_the_fermi_level_per_eV_per_atom": 0.001, "mean_states_per_eV_per_atom_in_ranges_from_the_fermi_level": {"−1.5 to 0 eV": 0.076, "−0.3 to 0 eV": 0.001, "0 to 0.3 eV": 0.035, "0 to 1.5 eV": 0.44}, "shares_at_the_fermi_level_percent": {"Rh 4d": 33, "As 4p": 27, "As 4s": 26, "Ir 5d": 9, "the rest": 5}, "states_at_the_fermi_level_per_eV_per_atom_of_its_element": {"Rh 4d": 0.003, "Ir 5d": 0.001, "As 4s": 0.0, "As 4p": 0.0}}, "structure": {"cell": {"a": 12.032, "b": 8.506, "c": 8.509, "beta": 134.99}, "sites": [["Rh", "4e", 0.25, 0.25, 0], ["Ir", "4f", 0.25, 0.25, 0.5], ["As", "4i", 0.1521, 0, 0.5073], ["As", "4i", 0.1514, 0, 0.7973], ["As", "8j", 0.0005, 0.3546, 0.6523], ["As", "8j", 0.1454, 0.1518, 0.145]], "relaxed_in": "r²SCAN", "starting_structure": "a guess, made by putting other elements into another crystal's structure, and relaxing or resizing it with learned potentials"}, "ground_state": {"method": "r²SCAN", "program": "our DFT code", "energy_above_hull_meV_per_atom": 0, "magnetic_order": "none"}, "notes_on_the_results": {"notes": ["Within 1.5 eV of the Fermi level the density of states, per eV and atom and averaged over about 0.1 eV, is highest (0.71) at +0.90 eV. Unaveraged, it is under 0.002, as in a gap or a very light band, from about −0.23 to +0.07 eV.", "The remaining notes are on the crystal's structure and ground state.", "The ground state's bands, in r²SCAN, touch or overlap only slightly, and that functional can close a real gap."]}, "run_times": {"this_property": ["Our DFT code, r²SCAN single point with density of states (16 atoms, 5×5×5 k-mesh, 11×11×11 k-mesh for the density of states): 80 s on 16 vCPUs (AMD EPYC)."]}}